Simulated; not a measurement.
{"formula": "Cs2CaP2O6", "space_group": "R-3m", "property": "effective masses", "method": {"name": "r²SCAN without spin–orbit coupling or phonons, as the bare bands' conductivity masses, averaged over each edge's carriers at 300 K", "program": "The DFT code and BoltzTraP2 26.3.1", "known_error": "In our tests against HSE06 with spin–orbit coupling, r²SCAN's mean masses were 8% off for the electrons of 12 semiconductors and 13% off for the holes of nine, which were mostly too light."}, "notes": ["A carrier's mass is the harmonic mean over directions.", "The distance to the next band is the least at one k-point, among the states within 0.1 eV of the edge.", "Coordinates of k are in the reciprocal axes of the conventional cell.", "The remaining notes are on the crystal's structure and ground state.", "The gap in r²SCAN is typically 20 to 30% too narrow, by our tests."], "structure": {"cell": {"a": 6.045, "c": 17.112}, "sites": [["Cs", "6c", 0, 0, 0.2274], ["Ca", "3a", 0, 0, 0], ["P", "6c", 0, 0, 0.435], ["O", "18h", 0.1407, 0.8593, 0.5907]], "relaxed_in": "r²SCAN", "starting_structure": "a guess, made by putting other elements into another crystal's structure, and relaxing or resizing it with learned potentials"}, "values": {"electron_mass_mₑ": 0.85, "electron_masses_by_direction_mₑ": {"in the ab plane": 0.9, "along c": 0.77}, "electron_density_of_states_mass_mₑ": 0.77, "effective_density_of_conduction_states_at_300_K_per_cm3": 1.7e+19, "conduction_bottom_at": "Γ", "distance_to_the_next_conduction_band_eV": 0.11, "hole_mass_mₑ": 1.6, "hole_masses_by_direction_mₑ": {"in the ab plane": 2.8, "along c": 0.91}, "hole_density_of_states_mass_mₑ": 1.8, "effective_density_of_valence_states_at_300_K_per_cm3": 5.9e+19, "valence_top_at": "zone-boundary point k = (0, 0, 1.5)", "distance_to_the_next_valence_band_eV": 0.62}, "ground_state": {"method": "r²SCAN", "program": "dft", "energy_above_hull_meV_per_atom": 9, "magnetic_order": "none"}, "run_times": {"this_property": ["r²SCAN single point with band energies, 2 runs (11 atoms, 4×4×4 k-mesh): 13 s (bands at 96 k-points) and 16 s (bands at 44 k-points) on 4 vCPUs (Intel Xeon).", "r²SCAN single point with band energies, 3 runs (11 atoms, 4×4×4 k-mesh): from 7 s (bands at 179 k-points) to 11 s (bands at 320 k-points) on 16 vCPUs (Intel Xeon), summing to 28 s.", "BoltzTraP2, band interpolation and Boltzmann transport (11 atoms, 4 bands, 279 irreducible k-points): 3 s on 4 vCPUs (AMD EPYC).", "Together these used 9.6 vCPU-minutes."]}}